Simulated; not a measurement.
{"series": "Grain boundaries in Si (diamond): symmetric tilt about [-111]", "what_changes": "the tilt angle, which is 0° on (110)", "about": "These values are gathered from the members' own records, and the series may have further members that aren't given here. A pair of members is compared in the methods that have both. The methods disagree on it if two put it in opposite orders, each by more than any stated margin, and it's otherwise too close to tell if one is within that margin. Signs are counted likewise. A percentage is null where the mean size is within the margin. Agreement between methods doesn't show that they're right.", "quantities": [{"quantity": "the boundary's energy, in J/m²", "methods_and_checks": ["DFT at 0 K in the DFT code, on the lowest form that a search with potentials found, but for any that was set aside. r²SCAN relaxed it, and HSE06 and PBEsol are single points, scaled to their own bulk volumes. The parted faces keep the boundary's repeat, with no larger reconstruction, and may keep part of the boundary. A larger repeat or a further search may find a weaker cut. Our energies of semiconductors' boundaries have no lab check, as we found no usable measurement in Si or Ge."], "members": [{"member": "15.2°, Σ43 (761)[-111] symmetric tilt boundary", "note": "The grains are distorted even in their middles (an atom's neighbours lie up to 0.14 Å from their places), so the two boundaries interact. ", "r²SCAN": 0.589, "HSE06": 0.585, "PBEsol": 0.509}, {"member": "17.9°, Σ31 (651)[-111] symmetric tilt boundary", "note": "The grains are distorted even in their middles (an atom's neighbours lie up to 0.13 Å from their places), so the two boundaries interact. ", "r²SCAN": 0.594, "HSE06": 0.593, "PBEsol": 0.51}, {"member": "21.8°, Σ21 (541)[-111] symmetric tilt boundary", "note": "The grains are distorted even in their middles (an atom's neighbours lie up to 0.13 Å from their places), so the two boundaries interact. ", "r²SCAN": 0.58, "HSE06": 0.575, "PBEsol": 0.494}, {"member": "32.2°, Σ39 (752)[-111] symmetric tilt boundary", "r²SCAN": 0.628, "HSE06": 0.615, "PBEsol": 0.536}, {"member": "38.2°, Σ7 (321)[-111] symmetric tilt boundary", "r²SCAN": 0.728, "HSE06": 0.718, "PBEsol": 0.621}, {"member": "43.6°, Σ49 (853)[-111] symmetric tilt boundary", "note": "Few or none of the search's random starts led straight to this form, so a lower one may well exist. The grains are distorted even in their middles (an atom's neighbours lie up to 0.20 Å from their places), so the two boundaries interact. ", "r²SCAN": 0.892, "HSE06": 0.879, "PBEsol": 0.762}, {"member": "46.8°, Σ19 (532)[-111] symmetric tilt boundary", "r²SCAN": 0.885, "HSE06": 0.875, "PBEsol": 0.748}, {"member": "50.6°, Σ37 (743)[-111] symmetric tilt boundary", "note": "The grains are distorted even in their middles (an atom's neighbours lie up to 0.17 Å from their places), so the two boundaries interact. ", "r²SCAN": 0.888, "HSE06": 0.88, "PBEsol": 0.754}, {"member": "60.0°, Σ3 (112)[1-10] symmetric tilt boundary", "note": "Few or none of the search's random starts led straight to this form, so a lower one may well exist.", "r²SCAN": 0.426, "HSE06": 0.401, "PBEsol": 0.346}], "agreement": {"margin": 0.02, "all methods": {"on_each_member's_sign": {"agree": 9, "disagree": 0}, "on_each_pair's_order": {"agree": 30, "disagree": 0, "too_close_to_tell": 6}}, "HSE06 against r²SCAN": {"on_each_member's_sign": {"agree": 9, "disagree": 0}, "on_each_pair's_order": {"agree": 30, "disagree": 0, "too_close_to_tell": 6}, "mean_difference": -0.00989, "mean_absolute_difference_as_percent_of_the_mean_size": 1.4, "mean_absolute_difference_in_changes_between_members_as_percent_of_their_mean_size": 4.0}, "PBEsol against r²SCAN": {"on_each_member's_sign": {"agree": 9, "disagree": 0}, "on_each_pair's_order": {"agree": 30, "disagree": 0, "too_close_to_tell": 6}, "mean_difference": -0.103, "mean_absolute_difference_as_percent_of_the_mean_size": 15.0, "mean_absolute_difference_in_changes_between_members_as_percent_of_their_mean_size": 14.3}}}, {"quantity": "the work of separation, in J/m²", "methods_and_checks": ["DFT at 0 K in the DFT code, on the lowest form that a search with potentials found, but for any that was set aside. r²SCAN relaxed it, and HSE06 and PBEsol are single points, scaled to their own bulk volumes. The parted faces keep the boundary's repeat, with no larger reconstruction, and may keep part of the boundary. A larger repeat or a further search may find a weaker cut. Our energies of semiconductors' boundaries have no lab check, as we found no usable measurement in Si or Ge."], "members": [{"member": "15.2°, Σ43 (761)[-111] symmetric tilt boundary", "note": "The grains are distorted even in their middles (an atom's neighbours lie up to 0.14 Å from their places), so the two boundaries interact. ", "r²SCAN": 2.86, "HSE06": 2.88, "PBEsol": 2.67}, {"member": "17.9°, Σ31 (651)[-111] symmetric tilt boundary", "note": "The grains are distorted even in their middles (an atom's neighbours lie up to 0.13 Å from their places), so the two boundaries interact. ", "r²SCAN": 2.8, "HSE06": 2.8, "PBEsol": 2.61}, {"member": "21.8°, Σ21 (541)[-111] symmetric tilt boundary", "note": "The grains are distorted even in their middles (an atom's neighbours lie up to 0.13 Å from their places), so the two boundaries interact. ", "r²SCAN": 2.84, "HSE06": 2.86, "PBEsol": 2.64}, {"member": "32.2°, Σ39 (752)[-111] symmetric tilt boundary", "r²SCAN": 2.63, "HSE06": 2.64, "PBEsol": 2.45}, {"member": "38.2°, Σ7 (321)[-111] symmetric tilt boundary", "r²SCAN": 2.62, "HSE06": 2.64, "PBEsol": 2.48}, {"member": "43.6°, Σ49 (853)[-111] symmetric tilt boundary", "note": "Few or none of the search's random starts led straight to this form, so a lower one may well exist. The grains are distorted even in their middles (an atom's neighbours lie up to 0.20 Å from their places), so the two boundaries interact. ", "r²SCAN": 2.55, "HSE06": 2.57, "PBEsol": 2.4}, {"member": "46.8°, Σ19 (532)[-111] symmetric tilt boundary", "r²SCAN": 2.46, "HSE06": 2.47, "PBEsol": 2.35}, {"member": "50.6°, Σ37 (743)[-111] symmetric tilt boundary", "note": "The grains are distorted even in their middles (an atom's neighbours lie up to 0.17 Å from their places), so the two boundaries interact. ", "r²SCAN": 2.44, "HSE06": 2.47, "PBEsol": 2.32}, {"member": "60.0°, Σ3 (112)[1-10] symmetric tilt boundary", "note": "Few or none of the search's random starts led straight to this form, so a lower one may well exist.", "r²SCAN": 2.94, "HSE06": 2.97, "PBEsol": 2.73}], "agreement": {"margin": 0.04, "all methods": {"on_each_member's_sign": {"agree": 9, "disagree": 0}, "on_each_pair's_order": {"agree": 32, "disagree": 0, "too_close_to_tell": 4}}, "HSE06 against r²SCAN": {"on_each_member's_sign": {"agree": 9, "disagree": 0}, "on_each_pair's_order": {"agree": 32, "disagree": 0, "too_close_to_tell": 4}, "mean_difference": 0.0178, "mean_absolute_difference_as_percent_of_the_mean_size": 0.7, "mean_absolute_difference_in_changes_between_members_as_percent_of_their_mean_size": 5.1}, "PBEsol against r²SCAN": {"on_each_member's_sign": {"agree": 9, "disagree": 0}, "on_each_pair's_order": {"agree": 32, "disagree": 0, "too_close_to_tell": 4}, "mean_difference": -0.166, "mean_absolute_difference_as_percent_of_the_mean_size": 6.2, "mean_absolute_difference_in_changes_between_members_as_percent_of_their_mean_size": 19.7}}}, {"quantity": "the excess volume, in Å³/Å²", "methods_and_checks": ["DFT at 0 K in the DFT code, on the lowest form that a search with potentials found, but for any that was set aside. r²SCAN relaxed it, and HSE06 and PBEsol are single points, scaled to their own bulk volumes. The parted faces keep the boundary's repeat, with no larger reconstruction, and may keep part of the boundary. A larger repeat or a further search may find a weaker cut. Our energies of semiconductors' boundaries have no lab check, as we found no usable measurement in Si or Ge."], "members": [{"member": "15.2°, Σ43 (761)[-111] symmetric tilt boundary", "note": "The grains are distorted even in their middles (an atom's neighbours lie up to 0.14 Å from their places), so the two boundaries interact. ", "r²SCAN": 0.01}, {"member": "17.9°, Σ31 (651)[-111] symmetric tilt boundary", "note": "The grains are distorted even in their middles (an atom's neighbours lie up to 0.13 Å from their places), so the two boundaries interact. ", "r²SCAN": 0.02}, {"member": "21.8°, Σ21 (541)[-111] symmetric tilt boundary", "note": "The grains are distorted even in their middles (an atom's neighbours lie up to 0.13 Å from their places), so the two boundaries interact. ", "r²SCAN": 0.02}, {"member": "32.2°, Σ39 (752)[-111] symmetric tilt boundary", "r²SCAN": 0.06}, {"member": "38.2°, Σ7 (321)[-111] symmetric tilt boundary", "r²SCAN": 0.06}, {"member": "43.6°, Σ49 (853)[-111] symmetric tilt boundary", "note": "Few or none of the search's random starts led straight to this form, so a lower one may well exist. The grains are distorted even in their middles (an atom's neighbours lie up to 0.20 Å from their places), so the two boundaries interact. ", "r²SCAN": 0.1}, {"member": "46.8°, Σ19 (532)[-111] symmetric tilt boundary", "r²SCAN": 0.13}, {"member": "50.6°, Σ37 (743)[-111] symmetric tilt boundary", "note": "The grains are distorted even in their middles (an atom's neighbours lie up to 0.17 Å from their places), so the two boundaries interact. ", "r²SCAN": 0.11}, {"member": "60.0°, Σ3 (112)[1-10] symmetric tilt boundary", "note": "Few or none of the search's random starts led straight to this form, so a lower one may well exist.", "r²SCAN": 0.39}]}]}